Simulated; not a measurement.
{"reaction": "BCl3 + BH3 → BHCl2 + BH2Cl", "what": "Exchange of ligands in the gas: Cl on B changes places with H on the B of BH3.", "about": "One reaction of two uncharged molecules in the gas. The first is a precursor for atomic layer or chemical vapour deposition, a fragment of one or the product of its earlier exchanges, and the other a co-reactant, etchant, by-product or radical that it may meet. Such reactions run where doses overlap, and are only analogues of those on a surface. The reaction was listed by rule, so the same pair may react faster in another way, and its molecules may never have been made. Each is taken as a monomer, though some, such as BH3 and many of Al's, dimerise. Formulas show which atoms are joined, and no multiple bonds.", "method": {"program": "PySCF 2.15.1, in Gaussian basis sets with density fitting. Elements beyond Kr have scalar-relativistic core potentials, and lighter ones no relativity.", "search": "The learned potential OrbMol-v2 searched each molecule's shapes, conformers and spins. It sought the path from random guesses with the bonds half made, and by drawing the free molecules together, and followed each saddle down on both sides. Isomers of one complex are taken to interconvert freely.", "structures": "The lowest few forms of each molecule and the lowest path's saddles were relaxed in ωB97X-D3(BJ), in def2-TZVP with def2-SVP on C and H. So were that path's intermediates, and the reactants' complex and the deepest one where the potential binds them by over 34 kJ/mol, in one whole spin. That functional also gave the harmonic vibrations (by finite differences), the dipoles, the Mayer bond orders and the Hirshfeld charges, whose free atoms are spherical, spin-restricted Hartree–Fock ones.", "energies": "Single points on those structures in def2-TZVPD, with no counterpoise correction. ωB97M-V is the main method, and each molecule has the spin that is lowest in it. Open shells are unrestricted, and so is a singlet saddle, pair's complex or molecule with a partly filled d shell, where ωB97X-D3(BJ) finds that lower. Those states were tested for stability only in that functional, from which the others start. The d⁰ molecules of Cr, Ru and Os were tested too, unless a doubt says otherwise, but are taken as open shells only where all four functionals prefer that by 8 kJ/mol or more, since exact exchange favours it. Other singlet molecules are restricted and untested. r²SCAN has no exact exchange, and usually puts barriers too low. Spin–orbit coupling is left out, but for the levels of free O, OH and halogen atoms, which are from separate first-order PBE0 runs in our DFT code.", "CCSD(T)": "On restricted Hartree–Fock orbitals with a frozen core, in def2-TZVPP, plus MP2's change on going to def2-QZVPP. It isn't extrapolated to a complete basis. Transition metals' outer s and p shells, and the d shells of Ga to Br and In to I, are correlated in these valence bases with no counterpoise correction, which overbinds their saddles and complexes (by up to 26 kJ/mol, or 39%, in a few tests in MP2).", "thermal_terms": "Ideal gases at 1 bar, of rigid rotors with unscaled harmonic vibrations, each in one conformer. The entropy of modes under about 100 cm⁻¹ is damped by Grimme's formula. All the methods share these terms.", "rates": "Transition-state theory from the free reactants over each saddle, with Eckart's tunnelling. That is in series with their meeting, as hard spheres 5 Å across, and with the products' parting, by detailed balance with such a meeting (or for a single product, with its falling apart at kT/h). They're forward rates, in the limit of high pressure, with any complex in a steady state. An error of 10 kJ/mol changes one eightfold at 300 °C. The shared entropies' error can be tenfold too, and isn't in the spread."}, "known_errors": ["Against measurements on small molecules, ωB97M-V missed three of our five marks. Its reaction enthalpies are off by 7 kJ/mol on average (8%) in 27 cases with no transition metal, which passed, and by 20 (24%) in 14 with one, which missed. Its 16 rates of abstraction are off threefold on average, which passed. Its 12 other rates are off twentyfold, and their changes between like cases by 106%, which missed. The worst are its only two of transition metals: Ti(NMe2)4 with NH3 is ten million times too slow, for no known reason, and Fe(CO)4 with H2, which changes spin, 20,000 times too fast. Its 20 activation energies are off by 7 kJ/mol (42%), which missed. In that order CCSD(T), which lacks that Ti case, is off by 6%, 16%, elevenfold, eightfold and 21%. Four more cases have no calculated rate. Nearly all the rates are of silanes and germanes, and none is of Mo, W, Ru, Rh or Ir, nor of an exchange between centres, a silylation, an addition to an oxo or a transfer of O.", "In 47 random cases with a rate, most of them small, a separate search from other random starts gave one over ten times higher in 1 (2%), by 300,000 times, and over ten times lower in 2.", "DFT refines only the potential's lowest saddle for a stage, unless that fails. "], "molecules": {"BCl3": {"spin": "singlet", "reacting_bonds": ["B–Cl 1.74 Å, order 1.33"], "charges_e": ["B +0.16"], "dipole_D": 0.0, "symmetry_number": 6}, "BH3": {"spin": "singlet", "reacting_bonds": ["B–H 1.20 Å, order 0.98"], "charges_e": ["B +0.18"], "dipole_D": 0.0, "symmetry_number": 6}, "BHCl2": {"spin": "singlet", "reacting_bonds": ["B–H 1.19 Å, order 0.98"], "charges_e": ["B +0.16"], "dipole_D": 0.52, "symmetry_number": 2}, "BH2Cl": {"spin": "singlet", "reacting_bonds": ["B–Cl 1.74 Å, order 1.32"], "charges_e": ["B +0.17"], "dipole_D": 0.64, "symmetry_number": 2}}, "reaction_enthalpy_at_298_K_kJ_mol": {"ωB97M-V": -25.3, "PW6B95-D3(BJ)": -28.5, "PBE0-D3(BJ)": -26.9, "r²SCAN-D4": -25.9, "CCSD(T)": -26.7, "range": "3.2 kJ/mol, 12% of their mean size", "signs": "agree"}, "of_which_zero_point_kJ_mol": 5.7, "reaction_entropy_at_298_K_J_mol_K": 24.5, "ωB97M-V_reaction_free_energy_at_1_bar_kJ_mol": {"100 °C": -34.4, "200 °C": -36.6, "300 °C": -38.7, "400 °C": -40.8}, "paths": [{"whole_spin": "singlet", "tries": 192, "path": "The lowest found. A lower one may exist.", "stages": [{"saddle_between": "the reactants' complex and an intermediate with both the old and the new bonds, by descents in DFT", "imaginary_mode_cm-1": "212i", "enthalpy_over_the_free_reactants_at_298_K_kJ_mol": {"ωB97M-V": -7.8, "PW6B95-D3(BJ)": -11.4, "PBE0-D3(BJ)": -16.6, "r²SCAN-D4": -14.9, "CCSD(T)": -2.8, "range": "13.8 kJ/mol, 129% of their mean size", "signs": "agree"}, "of_which_zero_point_kJ_mol": 9.2, "entropy_at_298_K_J_mol_K": -131.5, "parting": ["B–Cl 1.78 Å, order 1.12", "B–H 1.21 Å, order 0.86"], "forming": ["B–H 2.07 Å, order 0.10", "B–Cl 2.29 Å, order 0.35"], "charge_on_the_first_reactants_atoms_e": 0.15, "structure_Å": "Cl 0.00 0.00 0.00; B 1.18 -0.58 -1.14; Cl 1.13 -2.19 -1.76; Cl 2.25 0.61 -1.93; B 3.56 -0.15 -0.20; H 3.71 0.89 0.36; H 4.42 -0.66 -0.86; H 2.70 -0.89 0.24"}, {"saddle_between": "an intermediate with both the old and the new bonds and the products' complex, by descents in DFT", "imaginary_mode_cm-1": "165i", "enthalpy_over_the_free_reactants_at_298_K_kJ_mol": {"ωB97M-V": -15.8, "PW6B95-D3(BJ)": -22.8, "PBE0-D3(BJ)": -28.0, "r²SCAN-D4": -26.4, "CCSD(T)": -12.9, "range": "15.1 kJ/mol, 71% of their mean size", "signs": "agree"}, "of_which_zero_point_kJ_mol": 12.1, "entropy_at_298_K_J_mol_K": -131.5, "parting": ["B–Cl 2.65 Å, order 0.18", "B–H 1.64 Å, order 0.24"], "forming": ["B–H 1.22 Å, order 0.73", "B–Cl 1.80 Å, order 1.08"], "other_bonds_between_the_two": ["B–B 2.40 Å, order 0.14"], "charge_on_the_first_reactants_atoms_e": 0.03, "structure_Å": "Cl 0.00 0.00 0.00; B 0.86 -1.34 -0.67; Cl 2.28 -1.19 -1.64; Cl 1.81 -2.51 1.51; B 0.62 -3.42 0.51; H 1.06 -4.24 -0.23; H 0.26 -2.41 -0.73; H -0.50 -3.41 0.90"}], "lowest_complexes_found": [{"what": "an intermediate with both the old and the new bonds", "enthalpy_over_the_free_reactants_at_298_K_kJ_mol": {"ωB97M-V": -38.1, "PW6B95-D3(BJ)": -48.4, "PBE0-D3(BJ)": -57.8, "r²SCAN-D4": -50.0, "range": "19.7 kJ/mol, 41% of their mean size", "signs": "agree"}, "entropy_at_298_K_J_mol_K": -140.9, "parting": ["B–Cl 1.92 Å, order 0.78", "B–H 1.32 Å, order 0.51"], "forming": ["B–H 1.33 Å, order 0.46", "B–Cl 1.92 Å, order 0.73"], "other_bonds_between_the_two": ["B–B 2.02 Å, order 0.20"], "charge_on_the_first_reactants_atoms_e": 0.03}]}], "rates": {"°C": [100, 200, 300, 400], "log10_rate_constant_cm3_per_molecule_and_s": {"ωB97M-V": [-12.3, -12.4, -12.4, -12.4], "PW6B95-D3(BJ)": [-11.7, -11.9, -12.0, -12.1], "PBE0-D3(BJ)": [-11.0, -11.4, -11.6, -11.7], "r²SCAN-D4": [-11.2, -11.5, -11.7, -11.8], "CCSD(T)": [-12.9, -12.9, -12.8, -12.8], "range": [1.9, 1.5, 1.2, 1.1]}, "ωB97M-V_log10_chance_per_collision": [-3.1, -3.2, -3.3, -3.4], "ωB97M-V_limited_at_300_°C_by": "a saddle", "ωB97M-V_tunnelling_factor_at_the_highest_saddle": [1.0, 1.0, 1.0, 1.0]}, "doubts": ["Some of these results are doubtful; see the notes after them."], "notes_on_the_results": {"doubts": ["Its highest saddle lies below the free reactants in electronic energy, where transition-state theory overstates the rate. No barrier was sought on the way into the complex before it."]}, "run_times": ["search over shapes, conformers and spins, with the learned potential OrbMol-v2, 4 runs (4 atoms): 9 to 13 s each on 4 vCPUs (AMD EPYC).", "ωB97X-D3(BJ) relaxations and vibrations, and single points in four functionals, in PySCF, 4 runs (4 atoms): 14 to 66 s each on 4 vCPUs (AMD EPYC).", "search for a reaction's path, with the learned potential OrbMol-v2, 2 runs (8 atoms): 100 to 221 s each on 16 vCPUs (AMD EPYC, Intel Xeon).", "ωB97X-D3(BJ) saddle search and vibrations, and single points in four functionals, in PySCF, 2 runs (8 atoms): 358 to 520 s each on 8 vCPUs (AMD EPYC).", "ωB97X-D3(BJ) relaxation of a complex, its vibrations, and single points in four functionals, in PySCF (8 atoms): 250 s on 8 vCPUs (AMD EPYC).", "CCSD(T) in a triple-zeta basis, and MP2 in that and a quadruple-zeta one, in PySCF, 2 runs (8 atoms): 246 to 263 s each on 8 vCPUs (AMD EPYC).", "CCSD(T) in a triple-zeta basis, and MP2 in that and a quadruple-zeta one, in PySCF, 4 runs (4 atoms): 5 to 63 s each on 4 vCPUs (AMD EPYC)."]}